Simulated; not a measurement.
{"material": "P-4m2 Si₃Ge(112) [diamond structure (110)] on Ia-3 Y₂O₃(110)", "family": "junctions of semiconductors and insulators", "design": {"substrate": "Y2O3", "film": "Si3Ge", "fit": 1}, "method": "One abrupt interface between two stoichiometric slabs in vacuum, at 0 K, with the film strained to the substrate. Indices are on the axes of each space group's standard setting. Each crystal was relaxed beforehand in r²SCAN+rVV10 in VASP. The learned potential PET-MAD ranked its faces and endings, and with D3 chose the arrangement, and but for magnetic metals and some other magnets set the film's thinning and inner displacements and each slab's far face, which DFT holds as they are. r²SCAN+rVV10 in our DFT code (PAW, 480 eV, dipole correction) relaxed up to 6 Å on each side of the interface, and the same atoms of each slab alone, for up to three pairs of endings. The values are those of the pair with the highest work of separation less the cost of its two cuts, which is the potential's less what the bare slabs gain in DFT. Band edges are those of the unstrained bulk crystals in HSE06, plus any spin–orbit shift from r²SCAN in VASP, lined up by the atoms' potentials in each slab's middle, and followed to the interface along any field there.", "check_against_measurements": {"summary": "The valence offsets were compared with published measurements on 103 pairs, whatever face was measured, and the conduction offsets on 40, many of them derived from measured gaps. They were 0.91 and 0.93 eV off (root mean square). Half of the valence offsets were within 0.38 eV, but 19 missed by over 1 eV, and the worst by 3.9 eV. Sorted afterwards, those with a face that is said to be made neutral by a partly filled plane, or with a warning of a field, did no better than predicting no change, and those with a gap of over 6 eV were about 1.2 eV off. The work and the dipole are unchecked. About a fifth of the library was added after this comparison: most of its magnets, ordered alloys and semimetals, every crystal of over 24 atoms, and those with Pr, Nd or a noble gas.", "properties": {"valence offset": {"bar": "missed, with a mean error in a change of 0.92 eV, against a bar of 0.35 and 1.76 for predicting no change", "least_change_taken_as_resolved": "0.95 eV"}, "conduction offset": {"bar": "missed, with a mean error in a change of 0.70 eV, against a bar of 0.35 and 1.42 for predicting no change", "least_change_taken_as_resolved": "0.95 eV"}}}, "warnings": ["Only those faces of Y₂O₃ that have small cells were tried, so it may have one of lower energy.", "Si₃Ge is a small ordered cell, which stands for a crystal whose mixed atoms are usually disordered. Its gap and band edges may differ from a random one's by a few tenths of an eV.", "Nothing tests how far the two crystals would react in time, or whether this interface could be grown. Other faces, endings or oxygen contents can give very different values."], "caution": "Some of these results are doubtful; see the notes after them.", "substrate": {"formula": "Y2O3", "space_group": "Ia-3", "lattice_lengths_A": [10.585, 10.585, 10.585], "face": "(110)", "cells_in_the_ending": 1, "outer_planes_before_relaxing": "YO₃, Y₃O₂ at 0.4 Å, O at 0.6 Å, Y₃O₃ at 2.1 Å", "on_the_relaxed_bare_face": "each element's outermost atom lies at a depth of 0.0 Å for O and 0.2 Å for Y", "hse06_gap_eV": 5.68, "r2scan_rvv10_gap_without_spin_orbit_coupling_eV": 4.61, "spin_orbit_coupling_included": true, "bare_ionisation_energy_eV": 6.1, "bare_electron_affinity_eV": 0.42}, "film": {"formula": "Si3Ge", "space_group": "P-4m2", "lattice_lengths_A": [3.868, 3.868, 5.496], "face": "(112)", "cells_in_the_ending": 1, "outer_planes_before_relaxing": "Si₃Ge, Si₃Ge at 2.0 Å", "on_the_relaxed_bare_face": "each element's outermost atom lies at a depth of 0.0 Å for Ge and 0.2 Å for Si", "note": "The lattice lengths are the unstrained crystal's, and the bare levels the strained film's.", "hse06_gap_eV": 0.82, "r2scan_rvv10_gap_without_spin_orbit_coupling_eV": 0.47, "spin_orbit_coupling_included": true, "bare_ionisation_energy_eV": 5.19, "bare_electron_affinity_eV": 4.36}, "fit": "2 cells of Si₃Ge(112) on 1 of Y₂O₃(110), with [20-1] along [1-1-1], in 79.2 Å² and 204 atoms; the film is strained by −3.2% and −3.5% in the plane and +2.3% along its normal", "values": {"valence_offset_eV": 3.62, "conduction_offset_eV": -1.24, "work_of_separation_J_per_m2": 1.93, "shortest_distance_across_A": 1.68, "interface_dipole_eV": 2.71, "alignment": "straddling (type I), with the lower conduction edge in Si₃Ge and the higher valence edge in Si₃Ge"}, "standard_errors": {"work_of_separation_J_per_m2": 0.02, "valence_offset_eV": 0.39, "conduction_offset_eV": 0.39, "interface_dipole_eV": 0.48, "shortest_distance_across_A": 0.02}, "definitions": {"valence_offset_eV": "The film's valence edge less the substrate's.", "conduction_offset_eV": "The film's conduction edge less the substrate's.", "work_of_separation_J_per_m2": "The energy to part the interface into two relaxed slabs, with the film still strained.", "shortest_distance_across_A": "The shortest distance between an atom of the substrate and one of the film.", "interface_dipole_eV": "How far joining raises the film's levels against the substrate's, from where a common vacuum level puts them.", "standard_errors": "Rough allowances for tied endings, a field in a slab, charge in r²SCAN's bands or a semimetal's gap on the k-mesh. They aren't statistical, and leave out the method's own error."}, "search": ["the learned potential PET-MAD, with D3's dispersion, relaxed 64 placings of 2 pairs of endings, and has a work of separation of 2.06 J/m² for this one", "Y₂O₃ ends, before relaxing and in one cell of its face, in YO₃, Y₃O₂ at 0.4 Å, O at 0.6 Å, Y₃O₃ at 2.1 Å", "Si₃Ge ends, before relaxing and in one cell of its face, in Si₃Ge, Si₃Ge at 2.0 Å", "Si₃Ge's indices are on its ordered cell's axes, and its (112) is the (110) face of its parent diamond structure", "the far face of Si₃Ge, away from the interface, is capped with hydrogen, which the count of atoms includes"], "other_endings": ["in the same DFT with Y₂O₃ ending in Y₃O₃, YO₃ at 0.4 Å, YO₃ at 1.9 Å, Y₃O₂ at 2.2 Å, which ranks 0.04 J/m² behind: valence offset +4.40 eV, conduction offset −0.46 eV, dipole +3.67 eV and work of separation 1.89 J/m², with a bare ionisation energy of 5.92 eV for Y₂O₃ and Si–O nearest across (its joined cell's furthest atom, of O, moved 1.14 Å; less sure, for states deep in a bare slab's gap)", "another pair of endings ties with the first, in this ranking or in the potential's alone, so its values could have come first"], "bonding": "shortest distance across 1.68 Å (Si–O, the film's atom first); contacts within 1.17 times their covalent radii and 0.7 Å of both atoms' shortest: Si–O 3.8 per nm² at 1.68–1.71 Å, Si–Y 5.0 per nm² at 2.92–3.14 Å, Ge–Y 2.5 per nm² at 2.93–3.07 Å", "structure": {"cell_A": [[9.167, 0.0, 0.0], [-3.056, 8.643, 0.0], [0.0, 0.0, 56.0]], "symbols": "Y O O O Y Y O O O Y O Y O O Y Y O O Y O Y O O O Y Y O O O Y O Y O O Y Y O O Y O Y O O O Y Y O O O Y O Y O O Y Y O O Y O Y O O O Y Y O O O Y O Y O O Y Y O O Y O Y O O O Y Y O O O Y O Y O O Y Y O O Y O Si Ge Si Si Si Ge Si Si Si Ge Si Si Si Ge Si Si Si Ge Si Si Si Ge Si Si Si Ge Si Si Si Ge Si Si Si Ge Si Si Si Ge Si Si Si Ge Si Si Si Ge Si Si H H H H Si Ge Si Si Si Ge Si Si Si Ge Si Si Si Ge Si Si Si Ge Si Si Si Ge Si Si Si Ge Si Si Si Ge Si Si Si Ge Si Si Si Ge Si Si Si Ge Si Si Si Ge Si Si H H H H", "substrate_atoms": 100, "positions_from_the_learned_potential_A": [[1.74, 5.12, 7.01], [5.42, 8.01, 6.98], [5.15, 0.82, 6.97], [3.93, 5.14, 7.05], [4.38, 2.93, 7.21], [-1.75, 7.26, 7.23], [6.49, 3.27, 7.36], [2.05, 3.07, 7.3], [-0.43, 5.52, 7.18], [7.31, 1.18, 7.39], [-0.76, 8.55, 8.59], [4.39, 6.61, 8.59], [2.04, 6.4, 8.72], [-0.49, 2.27, 8.88], [-1.5, 4.28, 8.84], [1.5, 8.62, 8.91], [6.6, 6.33, 9.0], [4.02, 2.17, 9.24], [1.69, 2.01, 9.2], [6.79, 0.09, 9.25], [-1.33, 7.4, 10.61], [6.59, 3.25, 10.66], [4.07, 5.61, 10.64], [-0.47, 5.26, 10.74], [1.73, 5.68, 10.84], [7.82, 1.37, 10.82], [2.05, 3.47, 10.91], [0.84, 7.84, 10.98], [0.85, 0.79, 11.0], [4.4, 3.39, 11.06], [3.92, 8.64, 12.37], [7.44, 4.46, 12.45], [-2.33, 6.71, 12.45], [3.78, 1.84, 12.61], [4.58, 6.48, 12.69], [1.53, 2.16, 12.69], [-0.73, 2.48, 12.77], [2.33, 6.25, 12.93], [1.73, 8.5, 12.93], [5.25, 4.33, 13.01], [7.84, 0.94, 14.32], [2.19, 3.52, 14.4], [-0.86, 5.12, 14.4], [0.99, 0.85, 14.48], [-1.73, 7.28, 14.56], [4.38, 2.96, 14.56], [0.47, 7.7, 14.64], [5.12, 7.38, 14.72], [5.64, 1.08, 14.72], [1.33, 5.54, 14.8], [5.38, 4.23, 16.11], [1.33, 2.3, 16.19], [8.17, 2.12, 16.19], [2.58, 6.62, 16.35], [4.58, 0.0, 16.43], [-1.53, 4.32, 16.43], [3.53, 2.02, 16.51], [-2.06, 6.52, 16.67], [4.78, 6.34, 16.67], [0.73, 4.41, 16.75], [4.78, 3.1, 18.06], [0.47, 7.56, 18.14], [0.99, 1.27, 18.15], [5.64, 0.94, 18.22], [7.84, 1.36, 18.3], [1.73, 5.68, 18.3], [5.12, 7.79, 18.38], [6.97, 3.52, 18.46], [3.92, 5.13, 18.47], [-1.73, 7.7, 18.55], [0.83, 4.3, 19.86], [4.39, 0.14, 19.94], [3.81, 2.39, 19.98], [6.84, 6.18, 20.12], [1.53, 2.15, 20.18], [4.6, 6.48, 20.16], [2.36, 6.81, 20.21], [8.4, 1.89, 20.41], [-1.35, 4.19, 20.41], [-0.87, 8.63, 20.46], [1.75, 5.28, 21.76], [5.27, 7.79, 22.03], [5.23, 0.85, 21.98], [4.12, 5.16, 21.94], [4.4, 2.96, 22.08], [-1.69, 7.35, 22.07], [6.59, 3.43, 22.18], [2.16, 3.1, 22.19], [-0.48, 5.47, 22.22], [7.44, 1.2, 22.29], [2.36, 0.15, 23.31], [4.32, 6.56, 23.68], [2.21, 6.69, 23.27], [-0.36, 2.37, 23.41], [-1.31, 4.25, 23.86], [1.39, 8.53, 23.89], [6.63, 6.24, 24.42], [3.97, 2.13, 24.44], [1.64, 2.06, 24.06], [6.74, 0.01, 24.49], [7.11, 3.65, 47.86], [0.28, 3.64, 47.84], [6.37, 5.83, 47.83], [1.01, 1.42, 47.82], [-2.06, 6.88, 45.88], [6.39, 2.58, 45.87], [0.27, 0.42, 45.84], [1.02, 4.68, 45.84], [0.99, 1.48, 43.9], [6.38, 5.82, 43.88], [0.27, 3.66, 43.88], [7.14, 3.61, 43.87], [0.97, 4.72, 41.92], [0.26, 0.42, 41.9], [6.39, 2.59, 41.91], [-2.02, 6.85, 41.9], [7.09, 3.63, 39.94], [0.26, 3.65, 39.92], [6.4, 5.82, 39.93], [1.04, 1.45, 39.91], [-2.07, 6.87, 37.95], [6.38, 2.57, 37.94], [0.29, 0.42, 37.95], [1.05, 4.68, 37.93], [0.99, 1.46, 35.97], [6.39, 5.8, 35.95], [0.3, 3.65, 35.96], [7.17, 3.6, 35.95], [1.0, 4.7, 33.99], [0.29, 0.4, 33.97], [6.42, 2.57, 33.98], [-1.99, 6.83, 33.97], [7.12, 3.61, 32.01], [0.29, 3.63, 31.99], [6.43, 5.8, 32.0], [1.07, 1.43, 31.98], [-2.06, 6.83, 30.0], [6.4, 2.54, 30.04], [0.3, 0.38, 30.06], [1.08, 4.68, 30.01], [1.03, 1.42, 28.11], [6.38, 5.81, 27.96], [0.35, 3.63, 28.06], [7.21, 3.63, 28.12], [0.99, 4.53, 26.01], [3.35, 4.9, 25.95], [6.58, 2.76, 26.12], [-2.01, 6.89, 25.9], [6.57, 2.89, 49.02], [0.86, 4.41, 49.03], [-2.3, 6.6, 49.01], [0.48, 0.66, 48.99], [1.0, 7.98, 47.86], [3.33, 7.96, 47.84], [3.31, 1.51, 47.83], [4.07, 5.74, 47.82], [4.05, 2.55, 45.88], [0.28, 6.9, 45.87], [3.32, 4.74, 45.84], [7.13, 0.36, 45.84], [4.04, 5.8, 43.9], [3.33, 1.5, 43.88], [3.33, 7.98, 43.88], [1.03, 7.93, 43.87], [7.08, 0.39, 41.92], [3.31, 4.74, 41.9], [0.28, 6.91, 41.91], [4.09, 2.53, 41.9], [0.98, 7.95, 39.94], [3.32, 7.97, 39.92], [3.34, 1.5, 39.93], [4.1, 5.77, 39.91], [4.04, 2.54, 37.95], [0.27, 6.89, 37.94], [3.35, 4.74, 37.95], [7.16, 0.36, 37.93], [4.05, 5.78, 35.97], [3.33, 1.48, 35.95], [3.36, 7.97, 35.96], [1.06, 7.92, 35.95], [7.11, 0.37, 33.99], [3.34, 4.72, 33.97], [0.31, 6.89, 33.98], [4.12, 2.51, 33.97], [1.01, 7.93, 32.01], [3.35, 7.95, 31.99], [3.37, 1.48, 32.0], [4.13, 5.75, 31.98], [4.06, 2.51, 29.99], [0.29, 6.89, 30.01], [3.38, 4.72, 30.03], [7.15, 0.33, 29.95], [4.03, 5.76, 28.03], [3.38, 1.5, 27.92], [3.33, 7.97, 27.95], [1.02, 7.88, 27.98], [7.2, 0.54, 26.02], [0.34, 0.45, 26.12], [0.3, 6.76, 26.08], [4.29, 2.76, 25.98], [0.46, 7.21, 49.02], [6.97, 0.09, 49.03], [3.81, 2.27, 49.01], [3.54, 4.98, 48.99]], "relaxed_positions_A": [[1.74, 5.12, 7.01], [5.42, 8.01, 6.98], [5.15, 0.82, 6.97], [3.93, 5.14, 7.05], [4.38, 2.93, 7.21], [-1.75, 7.26, 7.23], [6.49, 3.27, 7.36], [2.05, 3.07, 7.3], [-0.43, 5.52, 7.18], [7.31, 1.18, 7.39], [-0.76, 8.55, 8.59], [4.39, 6.61, 8.59], [2.04, 6.4, 8.72], [-0.49, 2.27, 8.88], [-1.5, 4.28, 8.84], [1.5, 8.62, 8.91], [6.6, 6.33, 9.0], [4.02, 2.17, 9.24], [1.69, 2.01, 9.2], [6.79, 0.09, 9.25], [-1.33, 7.4, 10.61], [6.59, 3.25, 10.66], [4.07, 5.61, 10.64], [-0.47, 5.26, 10.74], [1.73, 5.68, 10.84], [7.82, 1.37, 10.82], [2.05, 3.47, 10.91], [0.84, 7.84, 10.98], [0.85, 0.79, 11.0], [4.4, 3.39, 11.06], [3.92, 8.64, 12.37], [7.44, 4.46, 12.45], [-2.33, 6.71, 12.45], [3.78, 1.84, 12.61], [4.58, 6.48, 12.69], [1.53, 2.16, 12.69], [-0.73, 2.48, 12.77], [2.33, 6.25, 12.93], [1.73, 8.5, 12.93], [5.25, 4.33, 13.01], [7.84, 0.94, 14.32], [2.19, 3.52, 14.4], [-0.86, 5.12, 14.4], [0.99, 0.85, 14.48], [-1.73, 7.28, 14.56], [4.38, 2.96, 14.56], [0.47, 7.7, 14.64], [5.12, 7.38, 14.72], [5.64, 1.08, 14.72], [1.33, 5.54, 14.8], [5.38, 4.23, 16.11], [1.33, 2.3, 16.19], [8.17, 2.12, 16.19], [2.58, 6.62, 16.35], [4.58, 0.0, 16.43], [-1.53, 4.32, 16.43], [3.53, 2.02, 16.51], [-2.06, 6.52, 16.67], [4.78, 6.34, 16.67], [0.73, 4.41, 16.75], [4.78, 3.1, 18.06], [0.47, 7.56, 18.14], [0.99, 1.27, 18.15], [5.64, 0.94, 18.22], [7.84, 1.36, 18.3], [1.73, 5.68, 18.3], [5.12, 7.79, 18.38], [6.97, 3.52, 18.46], [3.92, 5.13, 18.47], [-1.73, 7.7, 18.55], [0.85, 4.29, 19.85], [4.39, 0.14, 19.95], [3.8, 2.4, 19.97], [6.84, 6.17, 20.1], [1.53, 2.14, 20.2], [4.59, 6.48, 20.17], [2.35, 6.81, 20.21], [8.4, 1.89, 20.4], [-1.34, 4.18, 20.41], [-0.87, 8.63, 20.47], [1.76, 5.26, 21.77], [5.25, 7.79, 21.99], [5.2, 0.84, 21.97], [4.1, 5.15, 21.93], [4.4, 2.97, 22.1], [-1.71, 7.32, 22.07], [6.6, 3.41, 22.16], [2.14, 3.06, 22.21], [-0.46, 5.45, 22.18], [7.42, 1.2, 22.28], [2.31, 0.11, 23.36], [4.3, 6.58, 23.66], [2.2, 6.7, 23.26], [-0.37, 2.31, 23.44], [-1.29, 4.22, 23.83], [1.37, 8.53, 23.89], [6.66, 6.28, 24.29], [3.95, 2.12, 24.41], [1.62, 2.02, 24.08], [6.71, 0.03, 24.45], [7.17, 3.74, 47.8], [0.33, 3.72, 47.79], [6.42, 5.91, 47.77], [1.07, 1.5, 47.76], [-2.01, 6.96, 45.82], [6.45, 2.66, 45.82], [0.32, 0.5, 45.79], [1.08, 4.76, 45.79], [1.04, 1.56, 43.84], [6.44, 5.9, 43.83], [0.33, 3.74, 43.83], [7.19, 3.69, 43.82], [1.03, 4.8, 41.87], [0.31, 0.5, 41.85], [6.45, 2.67, 41.86], [-1.96, 6.94, 41.84], [7.15, 3.71, 39.88], [0.32, 3.73, 39.87], [6.45, 5.91, 39.87], [1.1, 1.53, 39.86], [-2.01, 6.95, 37.9], [6.44, 2.65, 37.88], [0.35, 0.5, 37.89], [1.11, 4.77, 37.88], [1.05, 1.54, 35.92], [6.45, 5.88, 35.9], [0.36, 3.73, 35.91], [7.23, 3.68, 35.89], [1.06, 4.78, 33.94], [0.34, 0.48, 33.92], [6.47, 2.65, 33.93], [-1.93, 6.92, 33.91], [7.18, 3.69, 31.95], [0.35, 3.71, 31.94], [6.48, 5.89, 31.95], [1.13, 1.51, 31.93], [-1.98, 6.93, 29.95], [6.44, 2.65, 29.98], [0.32, 0.45, 30.03], [1.13, 4.75, 29.95], [1.08, 1.49, 28.1], [6.44, 5.92, 27.93], [0.39, 3.7, 27.99], [7.27, 3.71, 28.04], [1.06, 4.5, 25.89], [3.42, 4.92, 25.9], [6.58, 2.83, 26.04], [-1.92, 6.92, 25.73], [6.62, 2.97, 48.96], [0.91, 4.49, 48.98], [-2.25, 6.68, 48.95], [0.54, 0.74, 48.94], [1.06, 8.06, 47.8], [3.39, 8.04, 47.79], [3.37, 1.59, 47.77], [4.12, 5.82, 47.76], [4.1, 2.64, 45.82], [0.34, 6.98, 45.82], [3.38, 4.82, 45.79], [7.19, 0.44, 45.79], [4.1, 5.88, 43.84], [3.38, 1.58, 43.83], [3.38, 8.06, 43.83], [1.08, 8.01, 43.82], [7.14, 0.48, 41.87], [3.37, 4.82, 41.85], [0.33, 6.99, 41.86], [4.15, 2.62, 41.84], [1.04, 8.03, 39.88], [3.38, 8.06, 39.87], [3.4, 1.58, 39.87], [4.16, 5.85, 39.86], [4.1, 2.63, 37.9], [0.33, 6.97, 37.88], [3.4, 4.82, 37.89], [7.22, 0.44, 37.88], [4.11, 5.86, 35.92], [3.39, 1.56, 35.9], [3.41, 8.06, 35.91], [1.11, 8.0, 35.89], [7.17, 0.46, 33.94], [3.4, 4.8, 33.92], [0.36, 6.97, 33.93], [4.18, 2.6, 33.91], [1.06, 8.01, 31.95], [3.4, 8.03, 31.94], [3.43, 1.56, 31.95], [4.18, 5.83, 31.93], [4.11, 2.58, 29.91], [0.35, 6.95, 29.98], [3.44, 4.79, 29.97], [7.18, 0.43, 29.9], [4.08, 5.85, 27.96], [3.41, 1.54, 27.83], [3.35, 8.03, 27.91], [1.02, 7.92, 27.93], [7.14, 0.6, 25.97], [0.24, 0.34, 26.25], [0.33, 6.68, 26.08], [4.31, 2.77, 25.95], [0.51, 7.29, 48.96], [7.02, 0.17, 48.98], [3.87, 2.36, 48.95], [3.59, 5.06, 48.94]], "largest_force_eV_per_A": 0.048}, "notes_on_the_results": {"warnings": ["Alone, the slab of Si₃Ge has states deep in its gap, as a face that isn't fully reconstructed does. Its bare levels, the dipole and the work may therefore be far from a real surface's, and so may the line-up where the crystals hardly bond.", "The joined cell has next to no gap in r²SCAN, so the offsets depend on how the states there are filled."]}, "run_times": ["structure search with the learned potential PET-MAD and D3 (204 atoms): 577 s on 16 vCPUs (AMD EPYC).", "r²SCAN+rVV10 potentials and edges of a bulk crystal in our DFT code, 2 runs (4 to 40 atoms): 4 to 9 s each on 16 vCPUs (AMD EPYC).", "HSE06 band edges of a bulk crystal in our DFT code (40 atoms): 12 s on 60 vCPUs (AMD EPYC).", "HSE06 band edges of a bulk crystal in our DFT code (4 atoms): 7 s on 16 vCPUs (AMD EPYC).", "r²SCAN+rVV10 relaxation of a slab in our DFT code, 5 runs (100 to 204 atoms): 54 to 729 s each on 16 vCPUs (AMD EPYC, Intel Xeon).", "r²SCAN+rVV10 single point of a slab in our DFT code, 2 runs (204 atoms): 251 to 268 s each on 60 vCPUs (Intel Xeon).", "r²SCAN+rVV10 single point of a slab in our DFT code, 3 runs (100 to 104 atoms): 60 to 138 s each on 16 vCPUs (AMD EPYC, Intel Xeon)."]}